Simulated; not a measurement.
{"formula": "Y2MnO2Se2", "space_group": "P-4m2", "property": "surface energy and band edges", "of": {"face": "(1 0 0)", "terminations": ["YO (out of YMnOSe), with YOSe at 1.93 Å beneath it as cut", "MnSe (out of YMnOSe), with YOSe at 1.93 Å beneath it as cut"]}, "method": {"name": "r²SCAN on a slab", "program": "dft"}, "notes": ["The cut shares one plane's atoms unevenly between the two sides, and a face that ends in a whole plane can have very different values.", "The cut breaks 11.6 Y–Se (3.23 Å), 5.8 Y–O (2.23 Å) and 2.9 Mn–Se (2.52 Å) bonds per nm², for the two new faces together.", "The slab's two sides differ, so its energy and stress are their means, and any pair of numbers is in the order of the terminations.", "The slab is bare and stoichiometric. A learned potential (PET-OMat) chose its cut.", "The remaining notes are on the crystal's structure and ground state.", "r²SCAN can choose the wrong magnetic order, or give one to a crystal that really has none."], "caution": "Some of these results are doubtful; see the notes after them.", "values": {"mean_surface_energy_J_per_m2": null, "ionisation_energy_eV": null, "electron_affinity_eV": null}, "structure": {"cell": {"a": 3.857, "c": 8.95}, "sites": [["Y", "2g", 0, 0.5, 0.3753], ["Mn", "1a", 0, 0, 0], ["O", "1c", 0.5, 0.5, 0.5], ["O", "1d", 0, 0, 0.5], ["Se", "2g", 0, 0.5, 0.8184]], "relaxed_in": "r²SCAN", "starting_structure": "a guess, made by putting other elements into another crystal's structure, and relaxing or resizing it with learned potentials", "slab": {"atoms": 70, "thickness_A": 19.3, "surface_cell": {"a": 7.71, "b": 9.75, "gamma": 113.3}}}, "ground_state": {"method": "r²SCAN", "program": "dft", "energy_above_hull_meV_per_atom": 17, "magnetic_order": "antiferromagnetic"}, "notes_on_the_results": {"notes": ["As cut, the slab has an electric field inside, from a polar cut or from charge that passes between its sides, and it wasn't relaxed. Another termination of this face needn't have one. Such a field tilts a slab's levels, and makes its energy depend on its thickness. So its figures are unreliable, and none is given as a value.", "The remaining notes are on the crystal's structure and ground state.", "Learned potentials relaxed some other structures of this formula and put them higher, and DFT didn't calculate them, so one may still be lower.", "Without a U, the gap in r²SCAN of a compound with moments on an open d shell can be several times too narrow."], "on_the_method": {"known_error": "None applies, since it gives no value."}}, "run_times": {"this_property": ["The learned potential PET-OMat, first guess at the structure, which DFT may not use (14 atoms): 7 s on 4 vCPUs (Intel Xeon).", "The learned potential PET-OMat, screening and relaxations of candidate slabs, 7 runs: from 42 s (at most 96 atoms, 1 face) to 3.0 min (at most 96 atoms, 11 faces) on 16 vCPUs, summing to 10 min.", "r²SCAN single point, 23 runs (spin-polarised): from 16 s (14 atoms, 66 k-points) to 60 min (112 atoms, 32 k-points, cell with vacuum) on 16 vCPUs, summing to 2.7 h.", "r²SCAN single point, 4 runs (14 atoms, spin-polarised): from 25 s (48 k-points) to 2.1 min (120 k-points) on 4 vCPUs, summing to 5.0 min.", "r²SCAN single point, 3 runs (spin-polarised, cell with vacuum): from 10 min (112 atoms, 32 k-points) to 28 min (126 atoms, 24 k-points) on 32 vCPUs, summing to 54 min.", "r²SCAN relaxation in a fixed cell, 3 runs (spin-polarised, cell with vacuum): from 3.7 min (70 atoms, 6 k-points, 7 steps) to 17 min (112 atoms, 15 k-points, 4 steps) on 16 vCPUs (AMD EPYC), summing to 34 min.", "HSE06 single point with band energies (14 atoms, 32 k-points, bands at 2 k-points, spin-polarised): 44 s on 16 vCPUs (AMD EPYC).", "r²SCAN single point with band energies (14 atoms, 32 k-points, bands at 1 k-point, spin-polarised): 29 s on 4 vCPUs (Intel Xeon).", "HSE06 single point (70 atoms, 6 k-points, spin-polarised, cell with vacuum): 7.5 min on 32 vCPUs (AMD EPYC).", "Together these used 89 vCPU-hours.", "These runs were for 8 cuts of its faces together."]}}